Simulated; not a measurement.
{"reaction": "ScCl3 + HCOOH → Sc(HCOO)Cl2 + HCl", "what": "Protolysis in the gas: the HCOO of HCOOH takes the place of Cl on Sc, and that leaves with its H.", "abbreviations": {"HCOO": "formate"}, "about": "One reaction of two uncharged molecules in the gas. The first is a precursor for atomic layer or chemical vapour deposition, a fragment of one or the product of its earlier exchanges, and the other a co-reactant, etchant, by-product or radical that it may meet. Such reactions run where doses overlap, and are only analogues of those on a surface. The reaction was listed by rule, so the same pair may react faster in another way, and its molecules may never have been made. Each is taken as a monomer, though some, such as BH3 and many of Al's, dimerise. Formulas show which atoms are joined, and no multiple bonds.", "method": {"program": "PySCF 2.15.1, in Gaussian basis sets with density fitting. Elements beyond Kr have scalar-relativistic core potentials, and lighter ones no relativity.", "search": "The learned potential OrbMol-v2 searched each molecule's shapes, conformers and spins. It sought the path from random guesses with the bonds half made, and by drawing the free molecules together, and followed each saddle down on both sides. Isomers of one complex are taken to interconvert freely.", "structures": "The lowest few forms of each molecule and the lowest path's saddles were relaxed in ωB97X-D3(BJ), in def2-TZVP with def2-SVP on C and H. So were that path's intermediates, and the reactants' complex and the deepest one where the potential binds them by over 34 kJ/mol, in one whole spin. That functional also gave the harmonic vibrations (by finite differences), the dipoles, the Mayer bond orders and the Hirshfeld charges, whose free atoms are spherical, spin-restricted Hartree–Fock ones.", "energies": "Single points on those structures in def2-TZVPD, with no counterpoise correction. ωB97M-V is the main method, and each molecule has the spin that is lowest in it. Open shells are unrestricted, and so is a singlet saddle, pair's complex or molecule with a partly filled d shell, where ωB97X-D3(BJ) finds that lower. Those states were tested for stability only in that functional, from which the others start. The d⁰ molecules of Cr, Ru and Os were tested too, unless a doubt says otherwise, but are taken as open shells only where all four functionals prefer that by 8 kJ/mol or more, since exact exchange favours it. Other singlet molecules are restricted and untested. r²SCAN has no exact exchange, and usually puts barriers too low. Spin–orbit coupling is left out, but for the levels of free O, OH and halogen atoms, which are from separate first-order PBE0 runs in our DFT code.", "CCSD(T)": "On restricted Hartree–Fock orbitals with a frozen core, in def2-TZVPP, plus MP2's change on going to def2-QZVPP. It isn't extrapolated to a complete basis. Transition metals' outer s and p shells, and the d shells of Ga to Br and In to I, are correlated in these valence bases with no counterpoise correction, which overbinds their saddles and complexes (by up to 26 kJ/mol, or 39%, in a few tests in MP2).", "thermal_terms": "Ideal gases at 1 bar, of rigid rotors with unscaled harmonic vibrations, each in one conformer. The entropy of modes under about 100 cm⁻¹ is damped by Grimme's formula. All the methods share these terms.", "rates": "Transition-state theory from the free reactants over each saddle, with Eckart's tunnelling. That is in series with their meeting, as hard spheres 5 Å across, and with the products' parting, by detailed balance with such a meeting (or for a single product, with its falling apart at kT/h). They're forward rates, in the limit of high pressure, with any complex in a steady state. An error of 10 kJ/mol changes one eightfold at 300 °C. The shared entropies' error can be tenfold too, and isn't in the spread."}, "known_errors": ["Against measurements on small molecules, ωB97M-V missed three of our five marks. Its reaction enthalpies are off by 7 kJ/mol on average (8%) in 27 cases with no transition metal, which passed, and by 20 (24%) in 14 with one, which missed. Its 16 rates of abstraction are off threefold on average, which passed. Its 12 other rates are off twentyfold, and their changes between like cases by 106%, which missed. The worst are its only two of transition metals: Ti(NMe2)4 with NH3 is ten million times too slow, for no known reason, and Fe(CO)4 with H2, which changes spin, 20,000 times too fast. Its 20 activation energies are off by 7 kJ/mol (42%), which missed. In that order CCSD(T), which lacks that Ti case, is off by 6%, 16%, elevenfold, eightfold and 21%. Four more cases have no calculated rate. Nearly all the rates are of silanes and germanes, and none is of Mo, W, Ru, Rh or Ir, nor of an exchange between centres, a silylation, an addition to an oxo or a transfer of O.", "In 47 random cases with a rate, most of them small, a separate search from other random starts gave one over ten times higher in 1 (2%), by 300,000 times, and over ten times lower in 2.", "DFT refines only the potential's lowest saddle for a stage, unless that fails. "], "molecules": {"ScCl3": {"spin": "singlet", "reacting_bonds": ["Sc–Cl 2.27 Å, order 1.09"], "charges_e": ["Sc +0.70"], "dipole_D": 0.01, "symmetry_number": 6}, "HCOOH": {"spin": "singlet", "reacting_bonds": ["H–O 0.97 Å, order 0.95"], "dipole_D": 1.52, "symmetry_number": 1}, "Sc(HCOO)Cl2": {"spin": "singlet", "reacting_bonds": ["Sc–O 2.09 Å, order 0.55; summed over that group's 2 donor atoms, 1.10"], "charges_e": ["Sc +0.67"], "dipole_D": 3.29, "symmetry_number": 2}, "HCl": {"spin": "singlet", "reacting_bonds": ["H–Cl 1.28 Å, order 0.99"], "dipole_D": 1.26, "symmetry_number": 1}}, "reaction_enthalpy_at_298_K_kJ_mol": {"ωB97M-V": -58.8, "PW6B95-D3(BJ)": -54.8, "PBE0-D3(BJ)": -52.8, "r²SCAN-D4": -57.6, "CCSD(T)": -66.6, "range": "13.8 kJ/mol, 24% of their mean size", "signs": "agree"}, "of_which_zero_point_kJ_mol": -10.9, "reaction_entropy_at_298_K_J_mol_K": -24.8, "ωB97M-V_reaction_free_energy_at_1_bar_kJ_mol": {"100 °C": -49.5, "200 °C": -47.2, "300 °C": -45.1, "400 °C": -43.1}, "paths": [{"whole_spin": "singlet", "tries": 192, "path": "The lowest found. A lower one may exist.", "stages": [{"saddle_between": "the reactants' complex and the products' complex, by descents in DFT", "imaginary_mode_cm-1": "213i", "enthalpy_over_the_free_reactants_at_298_K_kJ_mol": {"ωB97M-V": -69.7, "PW6B95-D3(BJ)": -64.8, "PBE0-D3(BJ)": -70.1, "r²SCAN-D4": -78.4, "CCSD(T)": -76.2, "range": "13.6 kJ/mol, 19% of their mean size", "signs": "agree"}, "of_which_zero_point_kJ_mol": -7.9, "entropy_at_298_K_J_mol_K": -160.9, "parting": ["Sc–Cl 2.57 Å, order 0.47", "H–O 1.56 Å, order 0.11"], "forming": ["Sc–O 2.06 Å, order 0.57; summed over that group's 2 donor atoms, 0.81", "H–Cl 1.36 Å, order 0.79"], "charge_on_the_first_reactants_atoms_e": 0.05, "structure_Å": "Sc 0.00 0.00 0.00; Cl -1.19 0.72 1.79; Cl 0.80 2.01 -1.40; Cl 2.00 -0.96 0.48; O -1.11 -1.31 -1.15; C -1.86 -0.52 -1.81; H -2.69 -0.97 -2.40; O -1.70 0.72 -1.82; H -0.43 1.63 -1.83"}], "lowest_complexes_found": [{"what": "the reactants' complex", "enthalpy_over_the_free_reactants_at_298_K_kJ_mol": {"ωB97M-V": -151.8, "PW6B95-D3(BJ)": -146.1, "PBE0-D3(BJ)": -152.1, "r²SCAN-D4": -154.2, "range": "8.1 kJ/mol, 5% of their mean size", "signs": "agree"}, "entropy_at_298_K_J_mol_K": -158.1, "parting": ["Sc–Cl 2.36 Å, order 0.83", "H–O 1.00 Å, order 0.85"], "forming": ["Sc–O 2.11 Å, order 0.36", "H–Cl 2.05 Å, order 0.17"], "charge_on_the_first_reactants_atoms_e": -0.22}]}], "rates": {"°C": [100, 200, 300, 400], "log10_rate_constant_cm3_per_molecule_and_s": {"ωB97M-V": [-9.4, -9.4, -9.4, -9.5], "PW6B95-D3(BJ)": [-9.4, -9.4, -9.4, -9.7], "PBE0-D3(BJ)": [-9.4, -9.4, -9.4, -9.5], "r²SCAN-D4": [-9.4, -9.4, -9.3, -9.3], "CCSD(T)": [-9.4, -9.4, -9.3, -9.4], "range": [0.0, 0.0, 0.1, 0.4]}, "ωB97M-V_log10_chance_per_collision": [0.0, 0.0, 0.0, -0.2], "ωB97M-V_limited_at_300_°C_by": "the reactants' meeting, so this is only a ceiling, and the need to line up can make the real rate far lower", "ωB97M-V_tunnelling_factor_at_the_highest_saddle": [1.0, 1.0, 1.0, 1.0]}, "doubts": ["Some of these results are doubtful; see the notes after them."], "notes_on_the_results": {"doubts": ["Its highest saddle lies below the free reactants in electronic energy, where transition-state theory overstates the rate. No barrier was sought on the way into the complex before it."]}, "run_times": ["search over shapes, conformers and spins, with the learned potential OrbMol-v2, 4 runs (2 to 7 atoms): 10 to 21 s each on 4 vCPUs (AMD EPYC).", "ωB97X-D3(BJ) relaxations and vibrations, and single points in four functionals, in PySCF, 2 runs (4 to 7 atoms): 77 to 169 s each on 8 vCPUs (AMD EPYC).", "ωB97X-D3(BJ) relaxations and vibrations, and single points in four functionals, in PySCF, 2 runs (2 to 5 atoms): 8 to 63 s each on 4 vCPUs (AMD EPYC).", "search for a reaction's path, with the learned potential OrbMol-v2, 2 runs (9 atoms): 176 to 183 s each on 16 vCPUs (AMD EPYC, Intel Xeon).", "ωB97X-D3(BJ) saddle search and vibrations, and single points in four functionals, in PySCF (9 atoms): 1,428 s on 8 vCPUs (AMD EPYC).", "ωB97X-D3(BJ) relaxation of a complex, its vibrations, and single points in four functionals, in PySCF (9 atoms): 588 s on 8 vCPUs (AMD EPYC).", "CCSD(T) in a triple-zeta basis, and MP2 in that and a quadruple-zeta one, in PySCF (9 atoms): 2,092 s on 16 vCPUs (AMD EPYC).", "CCSD(T) in a triple-zeta basis, and MP2 in that and a quadruple-zeta one, in PySCF, 2 runs (4 to 7 atoms): 182 to 604 s each on 8 vCPUs (AMD EPYC).", "CCSD(T) in a triple-zeta basis, and MP2 in that and a quadruple-zeta one, in PySCF, 2 runs (2 to 5 atoms): 4 to 26 s each on 4 vCPUs (AMD EPYC)."]}